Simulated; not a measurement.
{"material": "I4/mcm Ba₃TiS₅(001) on F-43m ScNiBi(100)", "family": "junctions of semiconductors and insulators", "design": {"substrate": "ScNiBi", "film": "Ba3TiS5", "fit": 1}, "method": "One abrupt interface between two stoichiometric slabs in vacuum, at 0 K, with the film strained to the substrate. Indices are on the axes of each space group's standard setting. Each crystal was relaxed beforehand in r²SCAN+rVV10 in VASP. The learned potential PET-MAD ranked its faces and endings, and with D3 chose the arrangement, and but for magnetic metals and some other magnets set the film's thinning and inner displacements and each slab's far face, which DFT holds as they are. r²SCAN+rVV10 in our DFT code (PAW, 480 eV, dipole correction) relaxed up to 6 Å on each side of the interface, and the same atoms of each slab alone, for up to three pairs of endings. The values are those of the pair with the highest work of separation less the cost of its two cuts, which is the potential's less what the bare slabs gain in DFT. Band edges are those of the unstrained bulk crystals in HSE06, plus any spin–orbit shift from r²SCAN in VASP, lined up by the atoms' potentials in each slab's middle, and followed to the interface along any field there.", "check_against_measurements": {"summary": "The valence offsets were compared with published measurements on 103 pairs, whatever face was measured, and the conduction offsets on 40, many of them derived from measured gaps. They were 0.91 and 0.93 eV off (root mean square). Half of the valence offsets were within 0.38 eV, but 19 missed by over 1 eV, and the worst by 3.9 eV. Sorted afterwards, those with a face that is said to be made neutral by a partly filled plane, or with a warning of a field, did no better than predicting no change, and those with a gap of over 6 eV were about 1.2 eV off. The work and the dipole are unchecked. About a fifth of the library was added after this comparison: most of its magnets, ordered alloys and semimetals, every crystal of over 24 atoms, and those with Pr, Nd or a noble gas.", "properties": {"valence offset": {"bar": "missed, with a mean error in a change of 0.92 eV, against a bar of 0.35 and 1.76 for predicting no change", "least_change_taken_as_resolved": "0.95 eV"}, "conduction offset": {"bar": "missed, with a mean error in a change of 0.70 eV, against a bar of 0.35 and 1.42 for predicting no change", "least_change_taken_as_resolved": "0.95 eV"}}}, "known_limit": "Our DFT code often warns that a k-mesh, which is shifted off Γ, lacks the crystal's symmetry. For 107 bulk crystals with that warning, the HSE06 gaps were within 0.1 eV of VASP's. Its effect on the slabs is untested.", "warnings": ["Spin–orbit coupling may close or invert ScNiBi's gap, which these edges don't allow for, so they may be out by a few tenths of an eV.", "Nothing tests how far the two crystals would react in time, or whether this interface could be grown. Other faces, endings or oxygen contents can give very different values."], "caution": "Some of these results are doubtful; see the notes after them.", "substrate": {"formula": "ScNiBi", "space_group": "F-43m", "lattice_lengths_A": [6.195, 6.195, 6.195], "face": "(100)", "cells_in_the_ending": 2, "outer_planes_before_relaxing": "Ni, Sc₂Bi₂ at 1.5 Å", "on_the_relaxed_bare_face": "each element's outermost atom lies at a depth of 0.0 Å for Ni, 1.0 Å for Bi and 1.3 Å for Sc", "hse06_gap_eV": 0.2, "r2scan_rvv10_gap_without_spin_orbit_coupling_eV": 0.26, "spin_orbit_coupling_included": true, "bare_ionisation_energy_eV": 3.69, "bare_electron_affinity_eV": 3.49}, "film": {"formula": "Ba3TiS5", "space_group": "I4/mcm", "lattice_lengths_A": [8.427, 8.427, 13.868], "face": "(001)", "cells_in_the_ending": 1, "outer_planes_before_relaxing": "Ba₂S, S₄ at 2.1 Å (the cut goes through a plane of Ba₄S₂, and leaves it partly filled, with Ba₂S)", "on_the_relaxed_bare_face": "each element's outermost atom lies at a depth of 0.0 Å for Ba, 0.0 Å for S and 3.1 Å for Ti", "note": "The lattice lengths are the unstrained crystal's, and the bare levels the strained film's.", "hse06_gap_eV": 2.2, "r2scan_rvv10_gap_without_spin_orbit_coupling_eV": 1.65, "spin_orbit_coupling_included": true, "bare_ionisation_energy_eV": 3.64, "bare_electron_affinity_eV": 1.43}, "fit": "1 cell of Ba₃TiS₅(001) on 4 of ScNiBi(100), with [100] along [01-1], in 76.8 Å² and 150 atoms; the film is strained by +4.0% and +4.0% in the plane and −3.5% along its normal", "values": {"valence_offset_eV": -2.45, "conduction_offset_eV": -0.45, "work_of_separation_J_per_m2": 1.12, "shortest_distance_across_A": 2.11, "interface_dipole_eV": -2.51, "alignment": "a broken gap (type III), with the lower conduction edge in Ba₃TiS₅ and the higher valence edge in ScNiBi"}, "standard_errors": {"valence_offset_eV": 0.2, "conduction_offset_eV": 0.2, "interface_dipole_eV": 0.2}, "definitions": {"valence_offset_eV": "The film's valence edge less the substrate's.", "conduction_offset_eV": "The film's conduction edge less the substrate's.", "work_of_separation_J_per_m2": "The energy to part the interface into two relaxed slabs, with the film still strained.", "shortest_distance_across_A": "The shortest distance between an atom of the substrate and one of the film.", "interface_dipole_eV": "How far joining raises the film's levels against the substrate's, from where a common vacuum level puts them.", "standard_errors": "Rough allowances for tied endings, a field in a slab, charge in r²SCAN's bands or a semimetal's gap on the k-mesh. They aren't statistical, and leave out the method's own error."}, "search": ["the learned potential PET-MAD, with D3's dispersion, relaxed 32 placings, and has a work of separation of 1.25 J/m² for this one", "ScNiBi(100) is made neutral by a partly filled outer plane, and ends, before relaxing and in 2 cells of its face, in Ni, Sc₂Bi₂ at 1.5 Å", "Ba₃TiS₅ ends, before relaxing and in one cell of its face, in Ba₂S, S₄ at 2.1 Å (the cut goes through a plane of Ba₄S₂, and leaves it partly filled, with Ba₂S)"], "other_endings": [], "bonding": "shortest distance across 2.11 Å (S–Ni, the film's atom first); contacts within 1.17 times their covalent radii and 0.7 Å of both atoms' shortest: S–Ni 3.9 per nm² at 2.11–2.29 Å, S–Sc 1.3 per nm² at 2.50 Å, Ba–Bi 2.6 per nm² at 3.37–3.43 Å", "structure": {"cell_A": [[0.0, 8.761, 0.0], [-8.761, 0.0, 0.0], [0.0, 0.0, 60.48]], "symbols": "Ni Sc Bi Sc Bi Ni Ni Sc Bi Sc Bi Ni Ni Sc Bi Sc Bi Ni Ni Sc Bi Sc Bi Ni Ni Sc Bi Sc Bi Ni Ni Sc Bi Sc Bi Ni Ni Sc Bi Sc Bi Ni Ni Sc Bi Sc Bi Ni Ni Sc Bi Sc Bi Ni Ni Sc Bi Sc Bi Ni Ni Sc Bi Sc Bi Ni Ni Sc Bi Sc Bi Ni Ni Sc Bi Sc Bi Ni Ni Sc Bi Sc Bi Ni Ni Sc Bi Sc Bi Ni Ni Sc Bi Sc Bi Ni Ba Ba S S S S S Ba Ba Ti Ti S S S S Ba Ba Ba Ba S S S S S S Ba Ba Ti Ti S S S S Ba Ba Ba Ba S S S S S S Ba Ba Ti Ti S S S S Ba Ba S", "substrate_atoms": 96, "positions_from_the_learned_potential_A": [[-6.58, 4.38, 7.84], [-6.57, 2.29, 9.13], [-0.14, 4.39, 8.88], [-6.57, 6.49, 9.14], [-4.25, 4.39, 8.87], [-0.0, 2.19, 10.57], [-0.0, 6.58, 10.58], [-4.38, 4.38, 12.06], [-2.19, 2.19, 12.14], [-0.0, 4.38, 12.06], [-2.19, 6.57, 12.14], [-6.57, 4.38, 13.65], [-2.19, 4.38, 13.65], [-2.19, 6.57, 15.2], [-8.76, 4.38, 15.2], [-2.19, 2.19, 15.2], [-0.0, 8.76, 15.2], [0.0, 2.19, 16.75], [0.0, 6.57, 16.75], [-4.38, 4.38, 18.3], [-6.57, 6.57, 18.3], [0.0, 4.38, 18.3], [-6.57, 2.19, 18.3], [-6.57, 4.38, 19.84], [-2.19, 4.38, 19.84], [-6.57, 2.19, 21.39], [-0.0, 4.38, 21.39], [-6.57, 6.57, 21.39], [-4.38, 4.38, 21.39], [0.0, 2.19, 22.94], [-8.76, 6.57, 22.94], [-4.38, 4.38, 24.49], [-6.57, 6.57, 24.49], [0.0, 4.38, 24.49], [-6.57, 2.19, 24.49], [-6.57, 4.38, 26.04], [-2.19, 4.38, 26.04], [-2.19, 6.58, 27.62], [-0.0, 4.39, 27.54], [-2.2, 2.18, 27.57], [-0.0, 8.75, 27.58], [-0.01, 2.19, 29.06], [-0.0, 6.57, 29.11], [-8.76, 8.72, 30.75], [-6.58, 6.49, 30.74], [-0.06, 4.4, 30.56], [-6.6, 2.22, 30.62], [-2.23, 4.37, 32.08], [-2.2, 0.0, 7.84], [-2.19, 6.67, 9.13], [-4.52, 0.01, 8.88], [-2.19, 2.11, 9.14], [-8.63, 0.01, 8.87], [-4.38, 6.58, 10.57], [-4.38, 2.2, 10.58], [-0.0, 0.0, 12.06], [-6.57, 6.57, 12.14], [-4.38, 0.0, 12.06], [-6.57, 2.19, 12.14], [-2.19, 8.76, 13.65], [-6.57, 8.76, 13.65], [-6.57, 2.19, 15.2], [-4.38, 8.76, 15.2], [-6.57, 6.57, 15.2], [-4.38, 4.38, 15.2], [-4.38, 6.57, 16.75], [-4.38, 2.19, 16.75], [0.0, 0.0, 18.3], [-2.19, 2.19, 18.3], [-4.38, 0.0, 18.3], [-2.19, 6.57, 18.3], [-2.19, 0.0, 19.84], [-6.57, 0.0, 19.84], [-2.19, 6.57, 21.39], [-4.38, 8.76, 21.39], [-2.19, 2.19, 21.39], [-0.0, 8.76, 21.39], [-4.38, 6.57, 22.94], [-4.38, 2.19, 22.94], [0.0, 0.0, 24.49], [-2.19, 2.19, 24.49], [-4.38, 0.0, 24.49], [-2.19, 6.57, 24.49], [-2.19, 8.76, 26.04], [-6.57, 0.0, 26.04], [-6.57, 2.19, 27.57], [-4.38, 8.76, 27.6], [-6.57, 6.57, 27.61], [-4.38, 4.39, 27.56], [-4.37, 6.56, 29.14], [-4.37, 2.2, 29.11], [-4.33, 4.4, 30.61], [-2.16, 2.16, 30.65], [-4.4, 8.75, 30.78], [-2.17, 6.62, 30.76], [-6.64, 8.71, 32.12], [-7.14, 0.94, 52.64], [-3.22, 2.91, 52.38], [-4.35, 0.31, 52.62], [-6.0, 3.36, 50.97], [-0.85, 1.78, 50.91], [-3.05, 5.55, 50.62], [-7.6, 7.47, 50.66], [-4.58, 8.55, 49.38], [-0.07, 4.54, 49.25], [-0.11, 0.13, 49.5], [-4.6, 4.41, 49.51], [-7.56, 1.24, 48.06], [-3.44, 2.93, 48.24], [-1.5, 7.71, 48.17], [-5.77, 5.68, 48.06], [-3.11, 5.85, 46.12], [-5.98, 2.99, 46.12], [-7.49, 7.37, 46.12], [-1.6, 1.47, 46.12], [-0.17, 4.42, 46.11], [-4.55, 0.04, 46.11], [-1.44, 7.53, 44.1], [-5.82, 5.7, 44.1], [-7.65, 1.31, 44.1], [-3.27, 3.15, 44.1], [-0.17, 4.42, 42.77], [-4.55, 0.04, 42.77], [-4.55, 4.42, 42.77], [-0.17, 0.04, 42.77], [-3.27, 5.7, 41.44], [-7.65, 7.53, 41.44], [-5.82, 3.15, 41.44], [-1.44, 1.31, 41.44], [-7.49, 1.47, 39.43], [-1.6, 7.37, 39.43], [-3.11, 2.99, 39.43], [-5.98, 5.85, 39.43], [-4.55, 0.04, 39.42], [-0.17, 4.42, 39.42], [-4.45, 2.32, 36.4], [-8.65, 2.2, 36.38], [-3.45, 5.5, 37.65], [-7.66, 7.68, 37.57], [-4.91, 8.04, 36.26], [-0.43, 5.18, 36.38], [-8.69, 0.02, 35.87], [-4.22, 4.47, 35.81], [-8.28, 8.62, 33.62], [-2.7, 4.67, 34.16], [-1.96, 8.04, 36.17], [-6.2, 5.33, 35.19], [-6.58, 2.49, 34.03], [-2.28, 1.63, 34.07], [-4.69, 0.13, 33.24]], "relaxed_positions_A": [[-6.58, 4.38, 7.84], [-6.57, 2.29, 9.13], [-0.14, 4.39, 8.88], [-6.57, 6.49, 9.14], [-4.25, 4.39, 8.87], [-0.0, 2.19, 10.57], [-0.0, 6.58, 10.58], [-4.38, 4.38, 12.06], [-2.19, 2.19, 12.14], [-0.0, 4.38, 12.06], [-2.19, 6.57, 12.14], [-6.57, 4.38, 13.65], [-2.19, 4.38, 13.65], [-2.19, 6.57, 15.2], [-8.76, 4.38, 15.2], [-2.19, 2.19, 15.2], [0.0, 8.76, 15.2], [0.0, 2.19, 16.75], [0.0, 6.57, 16.75], [-4.38, 4.38, 18.3], [-6.57, 6.57, 18.3], [0.0, 4.38, 18.3], [-6.57, 2.19, 18.3], [-6.57, 4.38, 19.84], [-2.19, 4.38, 19.84], [-6.57, 2.19, 21.39], [0.0, 4.38, 21.39], [-6.57, 6.57, 21.39], [-4.38, 4.38, 21.39], [0.0, 2.19, 22.94], [-8.76, 6.57, 22.94], [-4.38, 4.38, 24.49], [-6.57, 6.57, 24.49], [0.0, 4.38, 24.49], [-6.57, 2.19, 24.49], [-6.57, 4.38, 26.04], [-2.19, 4.38, 26.04], [-2.19, 6.57, 27.61], [0.0, 4.38, 27.54], [-2.19, 2.2, 27.58], [-0.0, 8.76, 27.59], [-0.01, 2.2, 29.08], [-0.0, 6.56, 29.12], [-8.76, 8.71, 30.72], [-6.59, 6.46, 30.78], [-0.07, 4.41, 30.55], [-6.61, 2.22, 30.64], [-2.26, 4.39, 32.09], [-2.2, 0.0, 7.84], [-2.19, 6.67, 9.13], [-4.52, 0.01, 8.88], [-2.19, 2.11, 9.14], [-8.63, 0.01, 8.87], [-4.38, 6.58, 10.57], [-4.38, 2.2, 10.58], [-0.0, 0.0, 12.06], [-6.57, 6.57, 12.14], [-4.38, 0.0, 12.06], [-6.57, 2.19, 12.14], [-2.19, 8.76, 13.65], [-6.57, 8.76, 13.65], [-6.57, 2.19, 15.2], [-4.38, 8.76, 15.2], [-6.57, 6.57, 15.2], [-4.38, 4.38, 15.2], [-4.38, 6.57, 16.75], [-4.38, 2.19, 16.75], [0.0, 0.0, 18.3], [-2.19, 2.19, 18.3], [-4.38, 0.0, 18.3], [-2.19, 6.57, 18.3], [-2.19, 0.0, 19.84], [-6.57, 0.0, 19.84], [-2.19, 6.57, 21.39], [-4.38, 8.76, 21.39], [-2.19, 2.19, 21.39], [0.0, 8.76, 21.39], [-4.38, 6.57, 22.94], [-4.38, 2.19, 22.94], [0.0, 0.0, 24.49], [-2.19, 2.19, 24.49], [-4.38, 0.0, 24.49], [-2.19, 6.57, 24.49], [-2.19, 8.76, 26.04], [-6.57, 0.0, 26.04], [-6.57, 2.18, 27.57], [-4.37, 8.76, 27.61], [-6.57, 6.58, 27.62], [-4.38, 4.38, 27.57], [-4.38, 6.55, 29.15], [-4.38, 2.21, 29.12], [-4.34, 4.4, 30.63], [-2.15, 2.15, 30.68], [-4.41, 8.75, 30.77], [-2.18, 6.65, 30.78], [-6.68, 8.7, 32.12], [-7.1, 0.96, 52.62], [-3.18, 2.92, 52.35], [-4.3, 0.32, 52.59], [-5.95, 3.38, 50.94], [-0.81, 1.79, 50.88], [-3.0, 5.57, 50.6], [-7.56, 7.48, 50.64], [-4.53, 8.56, 49.35], [-0.03, 4.55, 49.22], [-0.06, 0.15, 49.47], [-4.55, 4.42, 49.48], [-7.52, 1.25, 48.03], [-3.4, 2.95, 48.21], [-1.46, 7.72, 48.14], [-5.72, 5.69, 48.03], [-3.07, 5.87, 46.09], [-5.94, 3.0, 46.09], [-7.45, 7.38, 46.09], [-1.56, 1.49, 46.09], [-0.12, 4.43, 46.09], [-4.5, 0.05, 46.09], [-1.4, 7.54, 44.07], [-5.78, 5.71, 44.07], [-7.61, 1.33, 44.07], [-3.23, 3.16, 44.07], [-0.12, 4.43, 42.74], [-4.5, 0.05, 42.74], [-4.5, 4.43, 42.74], [-0.12, 0.05, 42.74], [-3.23, 5.71, 41.41], [-7.61, 7.54, 41.41], [-5.78, 3.16, 41.41], [-1.4, 1.33, 41.41], [-7.45, 1.49, 39.4], [-1.56, 7.38, 39.4], [-3.07, 3.0, 39.4], [-5.94, 5.87, 39.4], [-4.5, 0.05, 39.4], [-0.12, 4.43, 39.4], [-4.45, 2.32, 36.46], [-8.61, 2.24, 36.41], [-3.4, 5.51, 37.67], [-7.65, 7.7, 37.6], [-4.93, 8.03, 36.18], [-0.47, 5.22, 36.29], [-8.67, 0.05, 35.88], [-4.24, 4.46, 35.84], [-8.24, 8.62, 33.67], [-2.83, 4.66, 34.11], [-1.96, 8.11, 36.22], [-6.26, 5.3, 35.34], [-6.59, 2.52, 34.0], [-2.3, 1.63, 34.07], [-4.7, 0.18, 33.25]], "largest_force_eV_per_A": 0.039}, "notes_on_the_results": {"warnings": ["ScNiBi's bare levels, and so the dipole, are those of its partly filled plane, and may be far from a real surface's. So may the line-up, where the crystals hardly bond.", "The slab of Ba₃TiS₅ carries a field, by which its levels are put 0.18 eV lower at the interface than in its middle. The values are less sure for that.", "Ba₃TiS₅'s bare levels, and so the dipole, are those of its partly filled plane, and may be far from a real surface's. So may the line-up, where the crystals hardly bond.", "In r²SCAN's narrower gaps the two crystals' bands overlap, so charge that passes between them may make the offsets too small.", "The joined cell has rearranged, moving an atom of S in Ba₃TiS₅ by 2.0 Å, and another search could end elsewhere."]}, "run_times": ["structure search with the learned potential PET-MAD and D3 (150 atoms): 218 s on 16 vCPUs (AMD EPYC).", "r²SCAN+rVV10 potentials and edges of a bulk crystal in our DFT code, 2 runs (3 to 18 atoms): 9 to 10 s each on 16 vCPUs (AMD EPYC).", "HSE06 band edges of a bulk crystal in our DFT code, 2 runs (3 to 18 atoms): 7 to 25 s each on 16 vCPUs (AMD EPYC, Intel Xeon).", "r²SCAN+rVV10 relaxation of a slab in our DFT code, 3 runs (54 to 150 atoms): 57 to 493 s each on 16 vCPUs (AMD EPYC, Intel Xeon).", "r²SCAN+rVV10 single point of a slab in our DFT code (150 atoms): 224 s on 60 vCPUs (AMD EPYC).", "r²SCAN+rVV10 single point of a slab in our DFT code, 2 runs (54 to 96 atoms): 44 to 179 s each on 16 vCPUs (AMD EPYC)."]}